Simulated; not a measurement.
{"title": "Diffusion of Ni through ZrN, as an interstitial", "series": ["Guests in ZrN, between the sites", "Ni in conducting nitrides, between the sites"], "method": "Plane-wave PAW DFT in our DFT code, in a neutral periodic cell of the ideal crystal, of fixed size, at 0 K, with no zero-point energy or spin–orbit coupling. The learned potential PET-OMat-S 1.0 proposed starting structures, and gives none of the values. r²SCAN relaxed them with quicker settings: a 2×2×2 k-mesh, a smearing of 0.2 eV, coarser grids, larger cores for a host's late metals, and plane waves that fade out around 390 eV. r²SCAN's energies are single points at those structures, on a 6×6×6 mesh (interpolated from a coarser one) with that cutoff at 510 eV and a search for lower electronic and magnetic states, and are extrapolated from a smearing of 0.1 eV to none. PBEsol, RPBE and optB86b-vdW gave single points on the coarse mesh, with spin only where r²SCAN has moments and with those structures stretched to each one's own lattice, and take r²SCAN's correction for the mesh.", "search": "The potential found 6 forms and tried 27 paths between them. r²SCAN then made 10 relaxations, screened the saddles that could matter by single points, and made 3 climbing-image elastic bands, from bent starts. No saddle's vibrations were calculated. The search lets the guest push out a host atom that stays near, but adds no other defect to the ideal crystal. This is diffusion through the perfect lattice, while in a real film grain boundaries are often much faster.", "definitions": "The migration barrier is the highest saddle of the lowest path found on which the guest can travel without end, over the defect's lowest form. The highest saddle over the guest's own element is the solution energy plus the barrier. The guest comes from face-centred cubic Ni, whose atoms' moments, in μB, are 0.7 in r²SCAN, 0.6 in PBEsol, 0.7 in RPBE and 0.6 in optB86b-vdW. A relaxation volume is by how much the defect would swell a free crystal, and directions are on the conventional cell's three axes.", "known_errors": "Interstitials' barriers in compounds haven't been checked against measurements. In tests, a final mesh 1.6 times as dense moved 9 barriers by 0.01 eV on average (0.4% of their size, and 0.03 eV at most), and 21 vacancies' formation energies by 0.03 eV on average (1.4% of their size, and 0.13 eV at most). Cells of twice the size moved 14 barriers by 0.09 eV on average (3.0% of their size, and 0.39 eV at most), and 12 vacancies' formation energies by 0.07 eV on average (2.3% of their size, and 0.29 eV at most). VASP in our DFT code's place moved 7 barriers by 0.01 eV on average (0.3% of their size, and 0.02 eV at most), and 4 vacancies' formation energies by 0.01 eV on average (0.3% of their size, and 0.02 eV at most). The search can miss a lower path or form. Of 53 routes that a test searched again, twice as hard and with other potentials, 4 ended with a saddle or a resting form over 0.1 eV lower, and 2 with one that much higher, by up to 23% of the barrier. ", "host": {"name": "ZrN", "structure": "rock salt", "space_group": "Fm-3m (225)", "r²SCAN lattice constants, Å": [4.586, 4.586, 4.586], "r²SCAN bulk modulus, GPa": 262, "supercell": "128 sites, at least 12.97 Å from their images", "formation energy, eV per atom": {"r²SCAN": -1.94, "PBEsol": -1.94, "RPBE": -1.54, "optB86b-vdW": -1.95}, "r²SCAN mean Bader charges, e": {"Zr": 1.98, "N": -1.98}, "r²SCAN chemical potentials, in eV from the pure elements'": {"Zr-rich (where N vacancies cost nothing)": {"Zr": -0.4, "N": -3.48}, "N-rich (where Zr vacancies cost nothing)": {"Zr": -2.62, "N": -1.26}}}, "values": {"migration barrier, eV": {"r²SCAN": 0.45, "PBEsol": 0.56, "RPBE": 0.42, "optB86b-vdW": 0.5}, "solution energy, eV": {"r²SCAN": 5.82, "PBEsol": 5.74, "RPBE": 5.71, "optB86b-vdW": 5.76}, "highest saddle over the guest's own element, eV": {"r²SCAN": 6.27, "PBEsol": 6.31, "RPBE": 6.13, "optB86b-vdW": 6.26}, "directions": "That barrier is for travel in all three dimensions.", "agreement": "r²SCAN, PBEsol, RPBE and optB86b-vdW put the migration barrier from 0.42 to 0.56 eV, a spread of 31% of r²SCAN's value."}, "rates": {"about": "Each is log₁₀ of a rate in s⁻¹, as ν exp(−E/kT) with that functional's energy. ν is 2.7 THz, the frequency in a sine-shaped well of the limiting hop's r²SCAN height, length and mass. That leaves out the entropy and the number of equivalent hops, which can add two or more decades, and an error of 0.1 eV is 0.75 decades at 400 °C.", "one interstitial's passages over the highest saddle": {"100 °C": {"r²SCAN": 6.3, "PBEsol": 4.8, "RPBE": 6.7, "optB86b-vdW": 5.7}, "400 °C": {"r²SCAN": 9.0, "PBEsol": 8.2, "RPBE": 9.3, "optB86b-vdW": 8.7}, "800 °C": {"r²SCAN": 10.3, "PBEsol": 9.8, "RPBE": 10.5, "optB86b-vdW": 10.1}}}, "the lowest form, in r²SCAN": {"form": "The guest lies off the sites, 1.98 Å from the nearest.", "guest's nearest atoms' distances, Å": {"N": [2.02, 2.03, 2.03, 2.03], "Zr": [2.28, 2.28, 2.28, 2.28]}, "guest's Bader charge, e": 0.18, "guest's Bader volume, Å³": 8.5, "guest's moment, μB": 0.0, "relaxation volume, Å³": 14.4, "atoms around the guest (x y z from it, Å)": "N 1.17 1.17 -1.17; N 1.17 -1.17 1.17; N -1.17 1.17 1.17; N -1.17 -1.17 -1.17; Zr 1.31 -1.32 -1.32; Zr -1.32 1.31 -1.32; Zr -1.32 -1.32 1.31; Zr 1.31 1.32 1.32"}, "the highest saddle, in r²SCAN": {"on a hop in which": "the guest moves 2.29 Å", "guest's nearest atoms' distances, Å": {"N": [1.83, 1.83], "Zr": [2.14, 2.14]}, "guest's Bader charge, e": -0.09, "guest's Bader volume, Å³": 10.1, "guest's moment, μB": 0.0, "relaxation volume, Å³": 16.7, "atoms around the guest (x y z from it, Å)": "N -1.29 1.29 0.00; N 1.29 -1.29 0.00; Zr 1.51 1.51 0.00; Zr -1.51 -1.51 0.00; Zr -1.13 1.13 2.25; Zr 1.13 -1.13 2.25; Zr -1.13 1.13 -2.25; Zr 1.13 -1.13 -2.25; N 1.21 1.21 2.30; N -1.20 -1.21 2.31; N -1.21 -1.21 -2.30; N 1.21 1.20 -2.31"}, "path": {"about": "Energies here are r²SCAN's with the quicker settings, over form A, which is the lowest with the final ones. These hops can be repeated without end, and each round advances the guest by 2.29 Å along [1 0 0] on average.", "forms": {"A": {"energy, eV": 0.0, "form": "The guest lies off the sites, 1.98 Å from the nearest."}}, "hops": [{"from": "A", "to": "A", "in which": "the guest moves 2.29 Å", "top, eV": 0.46}]}, "run_times": ["r²SCAN relaxation of the perfect supercell, in our DFT code (128 atoms): 57 s on 16 vCPUs (AMD EPYC).", "r²SCAN single points at the full cutoff, on the fine mesh with a search for lower electronic states, and on the coarse mesh, in our DFT code, 4 runs (128 to 129 atoms): 880 to 1,488 s each on 16 vCPUs (AMD EPYC, Intel Xeon).", "single points in PBEsol, RPBE, optB86b-vdW, in our DFT code, 2 runs (128 to 129 atoms): 121 to 640 s each on 8 vCPUs (AMD EPYC).", "relaxations of a reference crystal or molecule in each functional, in our DFT code, 8 runs (1 to 2 atoms): 6 to 18 s each on 8 vCPUs (AMD EPYC).", "a search for forms and paths with the learned potential PET-OMat-S 1.0, which only proposes structures (129 atoms): 913 s on 8 vCPUs (AMD EPYC).", "a stretch of the search for the lowest path, which is many r²SCAN relaxations and elastic bands, in our DFT code (129 atoms): 2,377 s on 16 vCPUs (AMD EPYC).", "single points in HSE06, in our DFT code (129 atoms): 53 s on one H200."]}